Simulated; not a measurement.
{"formula": "Bi6MgNb3O18", "space_group": "P1", "property": "surface energy and band edges", "of": {"face": "(0 0 1)", "terminations": ["O, with 2 Bi at 0.94 Å beneath it as cut", "O, with MgNbO2 at 1.86 Å beneath it as cut"]}, "method": {"name": "r²SCAN on a slab", "program": "dft"}, "notes": ["The cut parts a slightly buckled plane of atoms, and a face that ends in the whole plane can have very different values.", "The cut breaks 6.7 Bi–O (2.59 Å) and 3.4 Mg–O (1.98 Å) bonds per nm², for the two new faces together.", "The slab's two sides differ, so its energy and stress are their means, and any pair of numbers is in the order of the terminations.", "The slab is bare and stoichiometric. A learned potential (PET-OMat) chose its cut.", "The values leave out spin–orbit coupling.", "The remaining notes are on the crystal's structure and ground state.", "r²SCAN can choose the wrong magnetic order, or give one to a crystal that really has none."], "caution": "Some of these results are doubtful; see the notes after them.", "values": {"mean_surface_energy_J_per_m2": null, "ionisation_energy_eV": null, "electron_affinity_eV": null}, "structure": {"cell": {"a": 5.419, "b": 5.507, "c": 13.266, "alpha": 90.53, "beta": 101.63, "gamma": 89.78}, "sites": [["Bi", "1a", 0, 0, 0], ["Bi", "1a", 0.0309, 0.5197, 0.196], ["Bi", "1a", 0.2471, 0.5107, 0.623], ["Bi", "1a", 0.4319, 0.4578, 0.9973], ["Bi", "1a", 0.5773, 0.9964, 0.1995], ["Bi", "1a", 0.7494, 0.0205, 0.6192], ["Mg", "1a", 0.332, 0.072, 0.7781], ["Nb", "1a", 0.1611, 0.0618, 0.434], ["Nb", "1a", 0.6564, 0.5651, 0.4313], ["Nb", "1a", 0.8243, 0.5766, 0.7821], ["O", "1a", 0.0106, 0.3143, 0.7251], ["O", "1a", 0.0915, 0.7856, 0.7218], ["O", "1a", 0.2338, 0.2763, 0.103], ["O", "1a", 0.2595, 0.7697, 0.1037], ["O", "1a", 0.3262, 0.0966, 0.9266], ["O", "1a", 0.3262, 0.1236, 0.6029], ["O", "1a", 0.3715, 0.3675, 0.4244], ["O", "1a", 0.4616, 0.8784, 0.4325], ["O", "1a", 0.5168, 0.4064, 0.7727], ["O", "1a", 0.6661, 0.8966, 0.7709], ["O", "1a", 0.6373, 0.6094, 0.6006], ["O", "1a", 0.6685, 0.5882, 0.2958], ["O", "1a", 0.7396, 0.2764, 0.1077], ["O", "1a", 0.7705, 0.7749, 0.1086], ["O", "1a", 0.9125, 0.3148, 0.479], ["O", "1a", 0.977, 0.8007, 0.4851], ["O", "1a", 0.968, 0.5688, 0.9189], ["O", "1a", 1.0097, 0.055, 0.2988]], "relaxed_in": "r²SCAN", "starting_structure": "a guess, made by putting other elements into another crystal's structure, and relaxing or resizing it with learned potentials", "slab": {"atoms": 56, "thickness_A": 26.0, "surface_cell": {"a": 5.42, "b": 5.51, "gamma": 89.8}}}, "ground_state": {"method": "r²SCAN", "program": "dft", "energy_above_hull_meV_per_atom": 24, "magnetic_order": "ferromagnetic", "kind_of_order_is_decided_in_this_method": false}, "notes_on_the_results": {"notes": ["As cut, the slab seems to have an electric field inside, from a polar cut or from charge that passes between its sides, and it wasn't relaxed. Another termination of this face needn't have one. Such a field tilts a slab's levels, and makes its energy depend on its thickness. So its figures are unreliable, and none is given as a value.", "The remaining notes are on the crystal's structure and ground state.", "The magnetic order is undecided, since the lowest states are too close to rank with confidence.", "In r²SCAN, a gap as narrow as this crystal's is often half the real one, or less."], "on_the_method": {"known_error": "None applies, since it gives no value."}}, "run_times": {"this_property": ["The learned potential PET-OMat, first guess at the structure, which DFT may not use (28 atoms): 7 s on 4 vCPUs (AMD EPYC).", "The learned potential PET-OMat, screening and relaxations of candidate slabs, 5 runs: from 2.0 min (at most 96 atoms, 1 face) to 6.6 min (at most 200 atoms, 5 faces) on 16 vCPUs (AMD EPYC), summing to 19 min.", "r²SCAN single point, 33 runs (spin-polarised): from 35 s (28 atoms, 16 k-points, cell with vacuum) to 23 min (112 atoms, 32 k-points, cell with vacuum) on 16 vCPUs, summing to 4.4 h.", "r²SCAN single point, 3 runs (168 atoms, 32 k-points, spin-polarised, cell with vacuum): 24 to 39 min each on 32 vCPUs (Intel Xeon), summing to 94 min.", "r²SCAN relaxation in a fixed cell, 12 runs (spin-polarised, cell with vacuum): from 82 s (28 atoms, 20 k-points, 7 steps) to 41 min (112 atoms, 15 k-points, 17 steps) on 16 vCPUs, summing to 2.2 h.", "r²SCAN relaxation in a fixed cell (168 atoms, 15 k-points, spin-polarised, cell with vacuum, 19 steps): 45 min on 32 vCPUs (Intel Xeon).", "HSE06 single point with band energies (28 atoms, 24 k-points, bands at 4 k-points, spin-polarised): 2.6 min on 16 vCPUs (Intel Xeon).", "PBEsol+U single point (28 atoms, 9 k-points, spin-polarised): 26 s on 4 vCPUs (AMD EPYC).", "HSE06 single point, 4 runs (spin-polarised): from 93 s (28 atoms, 24 k-points) to 20 min (56 atoms, 8 k-points, cell with vacuum) on 16 vCPUs, summing to 41 min.", "HSE06 single point (112 atoms, 6 k-points, spin-polarised, cell with vacuum): 31 min on 32 vCPUs (Intel Xeon).", "r²SCAN single point with band energies, 3 runs (spin-polarised): from 10 s (28 atoms, 24 k-points, bands at 1 k-point) to 21 min (84 atoms, 50 k-points, bands at 22 k-points, cell with vacuum) on 16 vCPUs, summing to 22 min.", "r²SCAN single point with band energies (168 atoms, 32 k-points, bands at 17 k-points, spin-polarised, cell with vacuum): 25 min on 32 vCPUs (Intel Xeon).", "Together these used 233 vCPU-hours.", "These runs were for 8 cuts of its faces together."]}}